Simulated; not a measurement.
{"material": "amorphous Si₅₆Ta₂₉Sc₁₅ oxide", "family": "silicate, aluminate and oxynitride glasses", "design": {"Al": 0, "Mg": 0, "Sr": 0, "La": 0, "Y": 0, "Sc": 15, "Ta": 29, "Ti": 0, "nitrogen": 0}, "nominal_atomic_percent": {"Si": 18.24, "Ta": 9.45, "Sc": 4.89, "O": 67.43}, "method": "One small cell of this glass, which a learned potential quenched from the melt. r²SCAN in the DFT code relaxed the atoms without spin, in a cell whose volume the potential had set, and HSE06 was run on the result. A gap lies between a cell's highest filled and lowest empty levels at Γ, so tail and defect states count. The formation energy is from the elements' crystals and O₂ and N₂ molecules, with no correction. The quench is many orders of magnitude faster than any real melt's, and the glass has no hydrogen or pores, so a deposited film may be denser or lighter. This composition may crystallise or unmix when it is really melted.", "check_against_measurements": "None of these values has been checked against measurements.", "atoms_in_the_cell": {"O": 56, "Sc": 4, "Si": 15, "Ta": 8}, "shows_crystalline_order": false, "formation_energy_ev_per_atom": -3.017, "r2scan_gap_ev": 4.093, "hse06_gap_ev": 5.245, "relaxation": {"converged": true, "steps": 9, "energy_change_ev": -0.234, "largest_force_left_ev_per_angstrom": 0.039}, "structure_from_the_learned_potential": {"cubic_cell_side_angstrom": 10.793, "positions_angstrom": {"O": [[7.141, 8.188, 4.658], [10.702, 8.757, 10.189], [4.308, 8.781, 6.02], [8.941, 8.486, 6.254], [3.794, 6.891, 7.914], [3.594, 0.277, 7.606], [1.769, 2.135, 7.196], [1.796, 4.673, 7.354], [1.347, 5.706, 3.607], [4.107, 6.758, 10.627], [5.504, 10.613, 10.378], [10.767, 6.525, 7.509], [7.39, 3.281, 8.06], [8.624, 1.919, 5.852], [5.265, 5.401, 1.914], [7.908, 1.476, 2.842], [3.971, 7.551, 2.43], [2.44, 8.515, 9.435], [4.856, 9.937, 3.747], [0.273, 0.786, 3.861], [1.299, 10.782, 9.354], [0.52, 9.088, 7.564], [4.363, 6.471, 5.212], [2.615, 3.208, 3.066], [2.312, 10.12, 2.995], [4.114, 0.735, 1.644], [8.644, 3.511, 10.443], [10.422, 4.619, 9.108], [1.835, 6.02, 9.493], [8.953, 7.888, 1.086], [7.929, 0.45, 0.338], [3.79, 1.27, 4.252], [6.995, 5.535, 4.049], [9.9, 6.516, 4.969], [0.825, 3.504, 5.203], [9.924, 1.932, 0.997], [3.794, 1.792, 10.023], [3.407, 3.499, 5.595], [8.833, 10.357, 4.414], [7.838, 5.81, 6.95], [7.414, 3.884, 2.087], [6.308, 7.64, 1.118], [5.582, 1.83, 6.413], [1.24, 2.56, 9.797], [9.882, 3.208, 3.461], [0.566, 8.846, 4.317], [7.471, 8.927, 9.928], [5.255, 3.489, 3.67], [7.386, 0.439, 8.587], [10.629, 9.84, 1.915], [0.573, 4.257, 1.355], [6.024, 2.239, 0.516], [2.02, 7.404, 5.895], [7.723, 6.308, 10.056], [0.843, 7.55, 1.587], [6.817, 10.363, 6.126]], "Sc": [[5.132, 7.988, 4.172], [1.949, 7.48, 3.152], [8.3, 4.912, 8.841], [4.745, 0.01, 5.972]], "Si": [[7.642, 7.646, 0.131], [1.007, 9.222, 9.117], [3.816, 2.937, 4.136], [0.666, 10.134, 3.276], [3.607, 7.337, 6.353], [4.895, 6.837, 1.257], [0.825, 5.449, 8.36], [4.865, 1.156, 0.256], [7.094, 10.479, 10.005], [10.473, 8.477, 0.99], [3.771, 0.098, 3.065], [1.955, 3.462, 6.325], [6.237, 4.564, 2.921], [3.101, 7.044, 9.386], [7.937, 9.488, 5.399]], "Ta": [[2.488, 1.268, 8.723], [0.146, 7.854, 6.128], [10.64, 3.299, 10.734], [9.262, 1.501, 4.107], [7.905, 2.282, 1.051], [7.225, 1.701, 7.17], [8.079, 6.51, 5.307], [0.874, 3.984, 3.304]]}}, "structure_relaxed_by_dft": {"cubic_cell_side_angstrom": 10.793, "positions_angstrom": {"O": [[7.092, 8.178, 4.663], [10.63, 8.807, 10.155], [4.32, 8.755, 6.067], [8.933, 8.422, 6.169], [3.806, 6.863, 7.966], [3.58, 0.214, 7.638], [1.84, 2.17, 7.209], [1.828, 4.718, 7.356], [1.334, 5.802, 3.616], [4.06, 6.795, 10.659], [5.531, 10.573, 10.411], [0.009, 6.56, 7.551], [7.439, 3.251, 8.0], [8.594, 1.909, 5.768], [5.282, 5.445, 1.944], [7.914, 1.467, 2.826], [3.98, 7.587, 2.433], [2.367, 8.496, 9.383], [4.796, 9.943, 3.84], [0.288, 0.764, 3.889], [1.261, 0.003, 9.317], [0.443, 9.115, 7.53], [4.32, 6.464, 5.237], [2.641, 3.307, 3.079], [2.289, 10.085, 3.009], [4.097, 0.667, 1.655], [8.639, 3.492, 10.441], [10.412, 4.6, 9.092], [1.812, 5.994, 9.534], [8.937, 7.895, 1.077], [7.977, 0.501, 0.245], [3.755, 1.308, 4.243], [7.028, 5.53, 4.055], [9.923, 6.417, 5.043], [0.9, 3.552, 5.189], [9.947, 1.979, 1.061], [3.798, 1.714, 10.035], [3.464, 3.537, 5.607], [8.855, 10.339, 4.392], [7.859, 5.825, 6.954], [7.405, 3.891, 2.049], [6.295, 7.663, 1.069], [5.544, 1.792, 6.476], [1.248, 2.541, 9.845], [9.931, 3.221, 3.496], [0.564, 8.778, 4.281], [7.503, 8.921, 9.885], [5.281, 3.494, 3.663], [7.336, 0.424, 8.548], [10.62, 9.828, 1.92], [0.589, 4.295, 1.37], [6.009, 2.192, 0.591], [2.021, 7.438, 6.011], [7.74, 6.301, 10.045], [0.845, 7.546, 1.458], [6.847, 10.382, 6.103]], "Sc": [[5.104, 7.971, 4.212], [1.943, 7.524, 2.999], [8.291, 4.869, 8.852], [4.755, 10.771, 5.993]], "Si": [[7.637, 7.65, 0.1], [0.954, 9.238, 9.081], [3.836, 2.973, 4.141], [0.637, 10.112, 3.298], [3.619, 7.32, 6.412], [4.894, 6.865, 1.262], [0.822, 5.433, 8.383], [4.867, 1.104, 0.284], [7.102, 10.475, 9.973], [10.441, 8.504, 0.955], [3.732, 0.096, 3.098], [2.009, 3.499, 6.327], [6.263, 4.578, 2.922], [3.056, 7.031, 9.407], [7.932, 9.472, 5.348]], "Ta": [[2.503, 1.252, 8.724], [0.158, 7.83, 6.138], [10.66, 3.3, 10.762], [9.276, 1.514, 4.062], [7.909, 2.278, 1.035], [7.227, 1.67, 7.124], [8.103, 6.525, 5.33], [0.898, 4.061, 3.307]]}}, "run_times": ["a learned potential's quench at 7 K/ps in LAMMPS, 4 melts to a run, 4 runs (396 to 402 atoms): 3,865 to 4,631 s each on 4 vCPUs (AMD EPYC).", "a learned potential's quench of 6 small cells in LAMMPS (83 atoms): 273 s on 4 vCPUs (AMD EPYC).", "r²SCAN relaxation, 6 runs (83 atoms): 52 to 81 s each on 16 vCPUs (AMD EPYC).", "r²SCAN single point, 6 runs (83 atoms): 6 to 9 s each on 16 vCPUs (AMD EPYC).", "HSE06 single point, 6 runs (83 atoms): 16 to 29 s each on 16 vCPUs (AMD EPYC)."]}